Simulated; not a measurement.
{"property": "local vibrational modes of a defect", "host": "polar orthorhombic HfO₂", "formula": "HfO2", "defect": "Si on a site of Hf paired with Si on a site of Hf", "symbol": "Si_Hf–Si_Hf", "charge": "-2", "space_group_of_the_host": "Pca2_1", "series": ["Local modes of Si on a site of Hf paired with another defect, in polar orthorhombic HfO₂", "Local modes of Si_Hf–Si_Hf in polar orthorhombic HfO₂, by charge", "Local modes of Si_Hf–Si_Hf(-2) across hosts"], "method": "Every value is calculated by DFT, and not measured, in the plane-wave PAW program VASP 6.6.1, and is in the meta-GGA r²SCAN unless it's under another method's name. The cell has 96 sites, on the lattice of r²SCAN in our DFT code, with one mean-value k-point, a cutoff of 500 eV and the PAW files Hf_sv_GW, O_GW_new and Si. Its charge has a uniform background, and its forces no correction for that. Each run began with a rough one in PBEsol, from neutral atoms, whose mismatch in charge can set off a BRMIX warning there. The form and spin that it starts from were the lowest at this charge in HSE06, in a search of many sites, shapes and spins in our DFT code, on an earlier build, in which this charge is stable for some Fermi levels. That leaves out states whose carrier spreads into the host's bands. Such a search misses a lower form in about 4% of cases. r²SCAN relaxed that start, and moved each light atom (Si#2 and Si#1) by ±0.02 Å along three axes. The other force constants began as the perfect supercell's in r²SCAN, with guessed springs for new bonds. Those that a local mode needs were then calculated, by further moves along it, until at least 95% of it lay along calculated moves. That analysis is by our own code. To compare methods, the screened hybrid HSE06 and the GGAs PBEsol and RPBE were each set to relax the defect in that cell, and to move it there along the highest of those modes, up to three (only the highest of a degenerate set), allowing for a small change in their shape. All keep that one lattice. Each method's own would change its values. There is no dispersion term, spin–orbit coupling, temperature or zero-point expansion of the lattice.", "lab_check": "For modes of heavier atoms, r²SCAN passed a check against 45 measured lines in semiconductors, with none in an oxide. It found no mode for one. Its harmonic values of the rest were 2.0% off on average and 9% at worst, and its changes between defects in one host were 8% off, with the right sign in 269 of the 270 that were over 3%. HSE06 was about 2% off, and PBEsol and RPBE 3 to 4% too low. Over both H and heavier atoms, 45 isotope shifts were 4.6% off. Most of the measured lines were read in abstracts, reviews and tables, and no mode in a gap of the host's bands was among them.", "known_error": "In 95 defects in oxides, nitrides and other crystals with wide gaps, a cell of about twice this size changed local modes by 0.5% on average and 2.6% at most, but for one that relaxed otherwise. A 2×2×2 k-mesh changed those of about 120 defects by 0.2% on average and 3% at most. Harder PAW files at 950 eV changed 115 defects' modes by 0.5% on average and 7% at most. Moving every atom changed three defects' by at most 0.2%. A mode near a band's edge can count as local in one cell and not in another, and one can be missed if it's weakly localised, above all in a gap, or if it lies mostly on a displaced neighbour. Under 1,000 cm⁻¹ HSE06's values, which come from its forces, are now and then rough. ", "definitions": "A local mode here lies outside the perfect crystal's phonon bands (over 1% above their top, or in a gap and 2.5% clear of them), and has at least 30% of its kinetic energy on the light atoms and their neighbours. The defect's other atoms may have modes of their own, which are given apart, and only where they were calculated and lie over 2% above the bands. The point group is that of the atoms within about 3 Å of the defect, to 0.05 Å. Modes that it makes degenerate are given as one, at their mean, since the cell's shape and its k-points can split them, and can lower the point group too. Wavenumbers are harmonic unless they're called anharmonic, and are for each element's commonest isotope. Whether a mode shows in infrared absorption or Raman scattering isn't calculated. A light atom's force constants and own wavenumbers are with every other atom held, along its three principal axes, and aren't lines of a spectrum. Its quartiles are those of the wavenumbers among which its kinetic energy along that axis is shared once all atoms move. Inside the host's bands these are rough, since they rest mostly on the perfect crystal's force constants, and are no sharp lines. A small v is a vacancy.", "structure_in_r²SCAN": {"shape": "One Si lies 0.69 Å from a 7-fold site of Hf, with 3 O at 1.64 to 1.68 Å and 1 Si at 2.26 Å. One Si lies between the sites, with 3 O at 1.63 to 1.69 Å, 1 Si at 2.26 Å and 1 Hf at 2.84 Å. A 7-fold site of Hf is empty, 3.99 Å from the Si and 2.03 Å from the Si. Those two atoms are 2.26 Å apart. Of the host's other atoms, these have drawn together: O–Hf from 3.42 to 2.67 Å.", "point_group": "C1", "atoms_Å": {"Si#1": "0.000 0.000 0.000", "Si#2": "0.434 2.078 -0.769", "O#3": "-1.014 2.289 -1.486", "O#4": "1.008 -1.128 -0.643", "O#5": "1.934 1.902 -1.448", "O#6": "-0.243 -0.362 1.606", "O#7": "-1.486 -0.358 -0.693", "O#8": "0.856 3.599 -0.174", "Hf#9": "2.996 2.980 0.051", "O#10": "2.364 4.130 -3.507"}, "largest_force_left_eV/Å": 0.007}, "electrons_in_r²SCAN": {"net_spin_μB": 0, "least_gap_within_one_spin_at_the_k_point_eV": 4.08, "energies_of_other_net_spins_above_it_unrelaxed_eV": {"2 μB": 4.37}}, "top_of_the_host's_phonon_bands_in_r²SCAN": "786 cm⁻¹, from the force constants of a perfect cell of 144 sites. Those lack the long-range field of the longest longitudinal optical waves, which may lie higher, or in a gap. Without that field a gap among the optical bands can also close, and a mode in it then isn't listed.", "local_modes": [{"r²SCAN_wavenumber_cm⁻¹": 963, "degeneracy": 1, "lies": "22% above the host's phonon bands", "shares_of_its_kinetic_energy": {"Si#2": 0.36, "O#5": 0.28, "O#3": 0.22, "O#8": 0.03, "O#4": 0.03, "Si#1": 0.02}, "moves_for_a_longest_of_1": {"Si#1": "-0.12 0.16 -0.02", "Si#2": "-0.84 -0.06 -0.07", "O#3": "0.76 -0.10 0.43", "O#4": "0.20 -0.21 -0.10", "O#5": "0.83 -0.23 -0.50", "O#6": "0.01 -0.05 0.07", "O#7": "0.02 -0.04 0.03", "O#8": "0.01 0.31 0.14"}, "changes_of_bonds_with_those_moves": {"Si#2–O#3": -1.65, "Si#2–O#5": 1.71, "Si#2–O#8": 0.62, "Si#1–Si#2": -0.32, "Si#2–Hf#9": 0.81, "Si#1–O#4": 0.48, "Si#1–O#6": 0.11, "Si#1–O#7": -0.1}, "isotopes_in_r²SCAN": [{"change": "³⁰Si in place of ²⁸Si at Si#2 and Si#1", "wavenumber_cm⁻¹": 951, "shift_cm⁻¹": -11.9}], "by_method_cm⁻¹": {"r²SCAN": 963, "HSE06": 964, "PBEsol": 921, "RPBE": 943}, "methods'_range_as_%_of_their_mean": 4.5}, {"r²SCAN_wavenumber_cm⁻¹": 923, "degeneracy": 1, "lies": "17% above the host's phonon bands", "shares_of_its_kinetic_energy": {"O#4": 0.38, "O#3": 0.19, "Si#1": 0.16, "Si#2": 0.09, "O#8": 0.05, "O#7": 0.03, "O#5": 0.03, "O#6": 0.02}, "moves_for_a_longest_of_1": {"Si#1": "-0.13 0.46 0.06", "Si#2": "0.18 -0.27 0.17", "O#3": "-0.61 0.10 -0.34", "O#4": "0.63 -0.71 -0.32", "O#5": "0.22 -0.06 -0.16", "O#6": "-0.01 -0.12 0.22", "O#7": "-0.25 -0.10 -0.09", "O#8": "0.00 0.36 0.12"}, "changes_of_bonds_with_those_moves": {"Si#2–O#3": 0.98, "Si#2–O#5": 0.15, "Si#2–O#8": 0.5, "Si#1–Si#2": -0.66, "Si#2–Hf#9": -0.14, "Si#1–O#4": 1.42, "Si#1–O#6": 0.26, "Si#1–O#7": 0.29}, "isotopes_in_r²SCAN": [{"change": "³⁰Si in place of ²⁸Si at Si#2 and Si#1", "wavenumber_cm⁻¹": 916, "shift_cm⁻¹": -7.5}, {"change": "¹⁸O in place of ¹⁶O at O#4", "wavenumber_cm⁻¹": 910, "shift_cm⁻¹": -13.3}], "by_method_cm⁻¹": {"r²SCAN": 923, "HSE06": 931, "PBEsol": 893, "RPBE": 904}, "methods'_range_as_%_of_their_mean": 4.2}, {"r²SCAN_wavenumber_cm⁻¹": 885, "degeneracy": 1, "lies": "13% above the host's phonon bands", "shares_of_its_kinetic_energy": {"O#4": 0.25, "Si#1": 0.19, "O#5": 0.15, "O#3": 0.1, "O#8": 0.09, "O#6": 0.07, "Si#2": 0.04, "O#7": 0.03}, "moves_for_a_longest_of_1": {"Si#1": "-0.50 0.11 0.42", "Si#2": "-0.01 0.25 -0.17", "O#3": "0.54 -0.04 0.29", "O#4": "0.67 -0.66 -0.35", "O#5": "-0.60 0.24 0.43", "O#6": "0.08 0.19 -0.51", "O#7": "0.29 0.12 0.10", "O#8": "0.03 -0.56 -0.23", "O#10": "0.01 0.05 0.04"}, "changes_of_bonds_with_those_moves": {"Si#2–O#3": -0.73, "Si#2–O#5": -0.78, "Si#2–O#8": -0.74, "Si#1–Si#2": 0.43, "Si#1–O#4": 1.55, "Si#1–O#6": -1.0, "Si#1–O#7": -0.57}, "isotopes_in_r²SCAN": [{"change": "³⁰Si in place of ²⁸Si at Si#2 and Si#1", "wavenumber_cm⁻¹": 879, "shift_cm⁻¹": -6.5}], "by_method_cm⁻¹": {"r²SCAN": 885, "HSE06": 892, "PBEsol": 858, "RPBE": 867}, "methods'_range_as_%_of_their_mean": 3.9}, {"r²SCAN_wavenumber_cm⁻¹": 844, "degeneracy": 1, "lies": "7% above the host's phonon bands", "shares_of_its_kinetic_energy": {"O#6": 0.3, "Si#1": 0.21, "O#5": 0.2, "Si#2": 0.08, "O#3": 0.07}, "moves_for_a_longest_of_1": {"Si#1": "0.06 0.26 -0.57", "Si#2": "-0.05 -0.30 -0.24", "O#3": "0.41 0.03 0.26", "O#4": "0.05 -0.07 0.02", "O#5": "-0.59 0.30 0.48", "O#6": "-0.08 -0.34 0.94", "O#7": "-0.01 -0.06 0.04", "O#8": "0.08 0.14 0.01", "O#10": "0.02 0.09 0.04"}, "changes_of_bonds_with_those_moves": {"Si#2–O#3": -0.59, "Si#2–O#5": -0.85, "Si#2–O#8": 0.51, "Si#1–Si#2": -0.64, "Si#2–Hf#9": 0.21, "Si#1–O#6": 1.6, "Si#1–O#7": -0.12}, "isotopes_in_r²SCAN": [{"change": "³⁰Si in place of ²⁸Si at Si#2 and Si#1", "wavenumber_cm⁻¹": 835, "shift_cm⁻¹": -8.2}]}, {"r²SCAN_wavenumber_cm⁻¹": 816, "degeneracy": 1, "lies": "4% above the host's phonon bands, but so near them that the longest longitudinal optical waves, which the cell lacks, may reach it", "shares_of_its_kinetic_energy": {"O#10": 0.32, "O#8": 0.12, "O#6": 0.08, "Si#1": 0.07, "Si#2": 0.06, "O#7": 0.05}, "moves_for_a_longest_of_1": {"Si#1": "0.19 -0.02 0.29", "Si#2": "-0.03 -0.26 -0.18", "O#3": "0.10 -0.02 0.08", "O#4": "-0.12 0.09 0.02", "O#5": "-0.16 0.04 0.14", "O#6": "0.02 0.17 -0.46", "O#7": "-0.34 -0.15 -0.11", "O#8": "0.02 0.57 0.22", "O#10": "0.17 0.77 0.61"}, "changes_of_bonds_with_those_moves": {"Si#2–O#3": -0.21, "Si#2–O#5": -0.27, "Si#2–O#8": 0.89, "Si#1–Si#2": -0.1, "Si#2–Hf#9": 0.16, "Si#1–O#4": -0.16, "Si#1–O#6": -0.74, "Si#1–O#7": 0.66}, "isotopes_in_r²SCAN": [{"change": "³⁰Si in place of ²⁸Si at Si#2 and Si#1", "wavenumber_cm⁻¹": 814, "shift_cm⁻¹": -2.5}, {"change": "¹⁸O in place of ¹⁶O at O#10", "wavenumber_cm⁻¹": 811, "shift_cm⁻¹": -5.7}]}, {"r²SCAN_wavenumber_cm⁻¹": 802, "degeneracy": 1, "lies": "2% above the host's phonon bands, but so near them that the longest longitudinal optical waves, which the cell lacks, may reach it", "shares_of_its_kinetic_energy": {"O#10": 0.28, "O#7": 0.12, "Si#1": 0.08, "O#8": 0.06, "Si#2": 0.05, "O#5": 0.04, "O#6": 0.04}, "moves_for_a_longest_of_1": {"Si#1": "0.28 0.06 0.30", "Si#2": "-0.06 -0.25 -0.19", "O#3": "0.24 -0.03 0.11", "O#5": "-0.29 0.12 0.23", "O#6": "0.02 0.11 -0.36", "O#7": "-0.60 -0.20 -0.22", "O#8": "0.04 0.42 0.15", "O#10": "-0.17 -0.77 -0.62"}, "changes_of_bonds_with_those_moves": {"Si#2–O#3": -0.36, "Si#2–O#5": -0.42, "Si#2–O#8": 0.75, "Si#1–Si#2": -0.18, "Si#2–Hf#9": 0.19, "Si#1–O#6": -0.61, "Si#1–O#7": 1.04}, "isotopes_in_r²SCAN": [{"change": "³⁰Si in place of ²⁸Si at Si#2 and Si#1", "wavenumber_cm⁻¹": 798, "shift_cm⁻¹": -3.9}, {"change": "¹⁸O in place of ¹⁶O at O#10", "no_value": "It then mixes with other modes, or no longer counts as local."}]}, {"r²SCAN_wavenumber_cm⁻¹": 800, "degeneracy": 1, "lies": "2% above the host's phonon bands, but so near them that the longest longitudinal optical waves, which the cell lacks, may reach it", "shares_of_its_kinetic_energy": {"O#7": 0.33, "O#8": 0.24, "Si#1": 0.1, "Si#2": 0.06, "O#6": 0.03, "O#10": 0.02}, "moves_for_a_longest_of_1": {"Si#1": "0.39 0.15 0.07", "Si#2": "-0.11 0.28 0.14", "O#3": "0.22 -0.02 0.06", "O#4": "0.10 -0.10 -0.05", "O#5": "0.07 0.09 -0.03", "O#6": "-0.02 -0.11 0.28", "O#7": "-0.89 -0.29 -0.35", "O#8": "0.00 -0.77 -0.37", "O#10": "0.06 0.21 0.16"}, "changes_of_bonds_with_those_moves": {"Si#2–O#3": -0.3, "Si#2–O#5": 0.25, "Si#2–O#8": -1.09, "Si#1–O#6": 0.32, "Si#1–O#7": 1.4}, "isotopes_in_r²SCAN": [{"change": "³⁰Si in place of ²⁸Si at Si#2 and Si#1", "wavenumber_cm⁻¹": 795, "shift_cm⁻¹": -4.4}]}], "light_atoms_in_r²SCAN": [{"atom": "Si#2", "neighbours_Å": {"O#3": 1.63, "O#5": 1.656, "O#8": 1.687, "Si#1": 2.258, "Hf#9": 2.837}, "principal_axes": [{"axis": "-0.97 -0.19 -0.13", "force_constant_eV/Å²": 49.8, "own_wavenumber_cm⁻¹": 696, "quartiles_cm⁻¹": [380, 590, 960]}, {"axis": "0.20 -0.97 -0.11", "force_constant_eV/Å²": 35.3, "own_wavenumber_cm⁻¹": 585, "quartiles_cm⁻¹": [330, 510, 800]}, {"axis": "-0.11 -0.13 0.99", "force_constant_eV/Å²": 18.1, "own_wavenumber_cm⁻¹": 419, "quartiles_cm⁻¹": [170, 280, 490]}]}, {"atom": "Si#1", "neighbours_Å": {"O#4": 1.644, "O#6": 1.665, "O#7": 1.678, "Si#2": 2.258}, "principal_axes": [{"axis": "0.27 0.47 -0.84", "force_constant_eV/Å²": 39.0, "own_wavenumber_cm⁻¹": 616, "quartiles_cm⁻¹": [400, 530, 840]}, {"axis": "0.69 -0.71 -0.17", "force_constant_eV/Å²": 36.7, "own_wavenumber_cm⁻¹": 597, "quartiles_cm⁻¹": [360, 460, 820]}, {"axis": "-0.67 -0.53 -0.51", "force_constant_eV/Å²": 28.7, "own_wavenumber_cm⁻¹": 528, "quartiles_cm⁻¹": [280, 420, 710]}]}], "bonds_by_method_Å": {"mean from Si#2 to O#3, O#5 and O#8": {"r²SCAN": 1.658, "HSE06": 1.656, "PBEsol": 1.673, "RPBE": 1.669}, "mean from Si#1 to O#4, O#6 and O#7": {"r²SCAN": 1.662, "HSE06": 1.659, "PBEsol": 1.672, "RPBE": 1.674}}, "host_crystal": {"primitive_cell_Å": ["0.0000 5.0301 0.0000", "0.0000 0.0000 5.0588", "5.2461 0.0000 0.0000"], "supercell_matrices": {"96 sites": [[0, 0, 2], [1, 2, 0], [-2, 0, 1]]}}, "run_times": ["r²SCAN relaxation, force constants and local modes, in VASP, in the small cell (96 atoms): 5,249 s on 32 vCPUs (AMD EPYC).", "HSE06 relaxation and displacements, in VASP, in the small cell (96 atoms): 9,587 s on 32 vCPUs (Intel Xeon).", "PBEsol relaxation and displacements, in VASP, in the small cell (96 atoms): 3,456 s on 16 vCPUs (AMD EPYC).", "RPBE relaxation and displacements, in VASP, in the small cell (96 atoms): 2,058 s on 16 vCPUs (AMD EPYC).", "r²SCAN single point at another spin, in VASP, in the small cell (96 atoms): 183 s on 32 vCPUs (Intel Xeon)."]}